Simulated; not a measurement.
{"series": "Ti clusters on bare wurtzite ZnO(10-10)", "what_changes": "the number of atoms", "about": "These values are gathered from the members' own records, and the series may have further members that aren't given here. A pair of members is compared in the methods that have both. The methods disagree on it if two put it in opposite orders, each by more than any stated margin, and it's otherwise too close to tell if one is within that margin. Signs are counted likewise. A percentage is null where the mean size is within the margin. Agreement between methods doesn't show that they're right.", "quantities": [{"quantity": "energy per atom over the bulk metal, in eV", "methods_and_checks": ["Slab DFT in our DFT code, on the lowest flat and heaped clusters that a search with learned potentials and DFT found. Each semilocal method relaxed those, and any hybrid's or VASP's values are single points. A positive binding is a gain. One that breaks or much stretches a bond of the slab counts as reacted, and is used only where no other was found, or where most clusters react. A cluster is heaped if an atom sits on top of others, or stands over 1.2 Å above one and clearly further from the slab, so an upright one counts. Any other is called flat, and can be tilted, puckered or even three-dimensional. Either may be a saddle. This method missed our own marks against measurements. In r²SCAN+rVV10, dimers' binding on metals had a median error of 47% (0.09 eV; always guessing the measured median gives 34%), too strong in 6 of 14, with the right sign in 10 of 11 changes over 0.1 eV. Lone atoms' binding, nearly all on metals, had a median error of 26% (0.53 eV; always guessing the measured median gives 15%), too strong in 21 of 26, with the right sign in 48 of 62 changes over 0.1 eV. Whether the flat cluster of six is the lower gave the observed wetting in 50 of 59 pairs, and wrongly said 'wets' in 9 and 'does not wet' in 0, while guessing that metals alone are wetted gets 50. No nitride, silica or passivated face was among these. The search can miss a form's lowest cluster, and the slab, its mesh or a sheet's cell can be too small. A search of twice the effort from another seed, on 25 random pairs whose surface mostly stays intact, ended over 0.1 eV lower for 8 of 129 structures and as much higher for 1 (by at most 1.2 eV, or 11% of that one's binding against free atoms). It found 6 forms that the first hadn't, and missed 3. With a denser mesh (and a metal one layer thicker) or a wider sheet, the binding per atom of 12 clusters of four against free atoms moved by at most 0.09 eV (2%). Heaped less flat moved by at most 0.11 eV (10% of its mean size), but for one case whose new search missed the lowest heap, by 2.0 eV."], "members": [{"member": "2 atoms", "note": "In PBEsol its lone adatom is another, from a wider search. In HSE06+D3(BJ) a structure is from another search. The surface reacts, and a lower structure may well have been missed.", "r²SCAN+rVV10": -2.39, "PBEsol": -2.47, "rev-vdW-DF2": -2.89}, {"member": "3 atoms", "note": "In PBEsol its lone adatom is another, from a wider search. In HSE06+D3(BJ) a structure is from another search. The surface reacts, and a lower structure may well have been missed.", "r²SCAN+rVV10": -2.39, "PBEsol": -2.43, "rev-vdW-DF2": -2.73}], "agreement": {"margin": 0.04, "all methods": {"on_each_member's_sign": {"agree": 2, "disagree": 0}, "on_each_pair's_order": {"agree": 0, "disagree": 0, "too_close_to_tell": 1}}, "PBEsol against r²SCAN+rVV10": {"on_each_member's_sign": {"agree": 2, "disagree": 0}, "on_each_pair's_order": {"agree": 0, "disagree": 0, "too_close_to_tell": 1}, "mean_difference": -0.06, "mean_absolute_difference_as_percent_of_the_mean_size": 2.5, "mean_absolute_difference_in_changes_between_members_as_percent_of_their_mean_size": null}, "rev-vdW-DF2 against r²SCAN+rVV10": {"on_each_member's_sign": {"agree": 2, "disagree": 0}, "on_each_pair's_order": {"agree": 0, "disagree": 0, "too_close_to_tell": 1}, "mean_difference": -0.42, "mean_absolute_difference_as_percent_of_the_mean_size": 17.6, "mean_absolute_difference_in_changes_between_members_as_percent_of_their_mean_size": null}}}]}